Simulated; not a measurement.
{"material": "Fm-3m Ag(111) on R-3c CaCO₃(10-11)", "family": "metals on semiconductors and insulators", "design": {"substrate": "CaCO3", "film": "Ag", "fit": 1}, "method": "One abrupt interface between two stoichiometric slabs in vacuum, at 0 K, with the film strained to the substrate. Indices are on the axes of each space group's standard setting. Each crystal was relaxed beforehand in r²SCAN+rVV10 in VASP. The learned potential PET-MAD ranked its faces and endings, and with D3 chose the arrangement, and but for magnetic metals and some other magnets set the film's thinning and inner displacements and each slab's far face, which DFT holds as they are. r²SCAN+rVV10 in our DFT code (PAW, 480 eV, dipole correction) relaxed up to 6 Å on each side of the interface, and the same atoms of each slab alone, for up to three pairs of endings. The values are those of the pair with the highest work of separation less the cost of its two cuts, which is the potential's less what the bare slabs gain in DFT. Band edges are those of the unstrained bulk crystals in HSE06, plus any spin–orbit shift from r²SCAN in VASP, lined up by the atoms' potentials in each slab's middle, and followed to the interface along any field there.", "check_against_measurements": {"summary": "The barriers were compared with published measurements on 249 pairs, whatever face was measured and with a pair's two barriers related by its measured gap, and were 0.45 eV off for electrons and 0.53 for holes (root mean square), with the largest misses on wide gaps. Their differences between two substrates under one metal beat predicting none, though for electrons only narrowly without the gaps of over 5 eV, but those between two metals on one substrate didn't: they were 0.44 eV off against 0.38, though 70% of those measured at 0.2 eV or more had the right sign. The works were compared with those of 62 pairs, mostly from liquid drops on ceramics or glass and then raised by 28% (the median by which the solid metals' calculated surface energies exceed their liquids' measured surface tensions), and were 0.76 J/m² too high on average, most of all on nitrides, SiC and diamond, and their differences were worse than predicting none (1.04 against 0.54 J/m²). The dipole is unchecked. Where two metals' barriers were calculated to differ by 0.65 eV or more, the measured difference was typically a third of that, so a ranking of metals is the calculation's, and may not hold in real contacts. The 25 electron barriers that were calculated at 0.6 eV or less, with 1.5 eV or more for holes, were 0.5 eV too low on average. About a fifth of the library was added after this comparison: most of its magnets, ordered alloys and semimetals, every crystal of over 24 atoms, and those with Pr, Nd or a noble gas. Eleven electron barriers with those metals, seven of them Cr's, were then 0.77 eV off, or 0.43 without Cr on BN, which was 2.2 eV too low. Three more were stopped unfinished.", "properties": {"electron barrier": {"bar": "missed, with an error in a change of substrate of 0.63 eV, against a bar of 0.40 and 1.31 for predicting no change", "least_change_taken_as_resolved": "0.65 eV"}, "hole barrier": {"bar": "missed, with an error in a change of substrate of 0.80 eV, against a bar of 0.40 and 1.71 for predicting no change", "least_change_taken_as_resolved": "0.8 eV"}}, "failed": {"a barrier's change between two metals on one substrate": "an error of 0.44 eV, against a bar of 0.40 and 0.38 for predicting no change", "work of separation": "an error in a change of 1.04 J/m², against a bar of 0.45 and 0.54 for predicting no change"}}, "warnings": ["Nothing tests how far the two crystals would react in time, or whether this interface could be grown. Other faces, endings or oxygen contents can give very different values."], "caution": "Some of these results are doubtful; see the notes after them.", "substrate": {"formula": "CaCO3", "space_group": "R-3c", "lattice_lengths_A": [5.006, 5.006, 16.782], "face": "(10-11)", "cells_in_the_ending": 2, "outer_planes_before_relaxing": "CaO₂, C₂O₂ at 1.1 Å, Ca₂O₄ at 2.1 Å", "on_the_relaxed_bare_face": "each element's outermost atom lies at a depth of 0.0 Å for O, 0.3 Å for Ca and 0.9 Å for C", "hse06_gap_eV": 7.13, "r2scan_rvv10_gap_without_spin_orbit_coupling_eV": 5.76, "spin_orbit_coupling_included": false, "bare_ionisation_energy_eV": 7.22, "bare_electron_affinity_eV": 0.09}, "film": {"formula": "Ag", "space_group": "Fm-3m", "lattice_lengths_A": [4.083, 4.083, 4.083], "face": "(111)", "cells_in_the_ending": 1, "outer_planes_before_relaxing": "Ag, Ag at 2.4 Å", "note": "The lattice lengths are the unstrained crystal's, and the bare levels the strained film's.", "bare_work_function_eV": 4.51}, "fit": "8 cells of Ag(111) on 2 of CaCO₃(10-11), with [1-21] along [1-210], in 57.9 Å² and 130 atoms; the film is strained by +0.1% and +0.1% in the plane and +0.1% along its normal", "values": {"electron_barrier_eV": 3.6, "hole_barrier_eV": 3.53, "work_of_separation_J_per_m2": 0.43, "shortest_distance_across_A": 2.5, "interface_dipole_eV": 0.83}, "standard_errors": {}, "definitions": {"electron_barrier_eV": "The substrate's conduction edge less the Fermi level.", "hole_barrier_eV": "The Fermi level less the substrate's valence edge.", "work_of_separation_J_per_m2": "The energy to part the interface into two relaxed slabs, with the film still strained.", "shortest_distance_across_A": "The shortest distance between an atom of the substrate and one of the film.", "interface_dipole_eV": "How far joining raises the film's levels against the substrate's, from where a common vacuum level puts them."}, "search": ["the learned potential PET-MAD, with D3's dispersion, relaxed 32 placings, and has a work of separation of 0.48 J/m² for this one", "CaCO₃(10-11) is made neutral by a partly filled outer plane, and ends, before relaxing and in 2 cells of its face, in CaO₂, C₂O₂ at 1.1 Å, Ca₂O₄ at 2.1 Å"], "other_endings": [], "bonding": "shortest distance across 2.50 Å (Ag–O, the film's atom first); contacts within 1.17 times their covalent radii and 0.7 Å of both atoms' shortest: Ag–Ca 3.5 per nm² at 3.08–3.23 Å", "structure": {"cell_A": [[5.006, 0.0, 0.0], [0.0, 11.555, 0.0], [0.0, 0.0, 43.2]], "symbols": "O O Ca C O C O O O Ca Ca O O C O C O O O Ca Ca O O C O C O O O Ca Ca O O C O C O O O Ca Ca O O C O C O O O Ca Ca O O C O C O O O Ca Ca O O C O C O O O Ca Ca O O C O C O O O Ca Ca O O C O C O Ca O O Ag Ag Ag Ag Ag Ag Ag Ag Ag Ag Ag Ag Ag Ag Ag Ag Ag Ag Ag Ag Ag Ag Ag Ag Ag Ag Ag Ag Ag Ag Ag Ag Ag Ag Ag Ag Ag Ag Ag Ag", "substrate_atoms": 90, "positions_from_the_learned_potential_A": [[2.78, 4.42, 6.51], [0.81, 1.59, 6.82], [0.01, 3.71, 6.81], [2.39, 5.28, 7.38], [1.15, 5.64, 7.39], [5.0, 0.75, 7.4], [3.83, 0.6, 6.99], [4.02, 3.01, 8.74], [1.85, 8.54, 8.52], [4.97, 7.3, 8.55], [2.39, 1.37, 8.51], [3.21, 5.73, 8.28], [0.44, 0.13, 8.46], [4.9, 3.31, 9.63], [1.14, 3.31, 9.31], [2.48, 8.92, 9.54], [3.78, 8.97, 9.54], [0.69, 6.37, 10.54], [3.18, 0.58, 10.55], [2.49, 4.88, 10.53], [0.0, 10.66, 10.52], [4.51, 3.66, 10.79], [1.87, 9.27, 10.63], [0.02, 6.6, 11.62], [3.74, 6.59, 11.59], [2.52, 0.84, 11.62], [1.24, 0.86, 11.58], [1.86, 3.96, 12.65], [4.36, 9.74, 12.65], [2.5, 8.3, 12.68], [5.01, 2.52, 12.68], [0.65, 6.87, 12.71], [3.15, 1.09, 12.71], [2.5, 4.24, 13.73], [3.79, 4.24, 13.73], [5.01, 10.02, 13.73], [1.29, 10.02, 13.73], [3.15, 7.39, 14.74], [0.65, 1.61, 14.74], [5.01, 5.96, 14.78], [2.5, 0.18, 14.78], [1.86, 4.52, 14.81], [4.36, 10.3, 14.81], [2.5, 7.67, 15.83], [1.21, 7.67, 15.83], [5.01, 1.89, 15.83], [3.72, 1.89, 15.83], [4.36, 5.04, 16.84], [1.86, 10.82, 16.84], [5.01, 9.39, 16.88], [2.5, 3.61, 16.88], [3.15, 7.95, 16.91], [0.65, 2.17, 16.91], [5.01, 5.32, 17.93], [1.29, 5.32, 17.93], [2.5, 11.1, 17.93], [3.79, 11.1, 17.93], [0.65, 8.48, 18.94], [3.15, 2.7, 18.94], [2.5, 7.04, 18.98], [5.01, 1.26, 18.98], [4.36, 5.6, 19.01], [1.86, 11.38, 19.01], [0.03, 8.73, 20.04], [3.75, 8.69, 20.1], [2.53, 2.93, 20.04], [1.24, 2.95, 20.08], [2.01, 5.88, 20.85], [4.43, 0.31, 21.1], [2.55, 10.48, 21.09], [4.99, 4.65, 21.04], [0.7, 9.01, 21.1], [3.2, 3.15, 21.12], [2.45, 6.35, 21.95], [3.71, 6.31, 22.24], [0.08, 0.69, 22.15], [1.37, 0.6, 22.13], [2.96, 9.51, 23.23], [1.04, 4.08, 23.48], [4.9, 8.2, 23.14], [2.53, 2.26, 23.19], [1.63, 6.8, 22.82], [4.51, 1.16, 23.17], [2.51, 8.93, 24.29], [1.33, 9.13, 24.72], [0.02, 4.52, 24.13], [3.88, 3.96, 24.02], [2.57, 5.79, 24.64], [3.3, 8.06, 24.87], [0.12, 5.59, 24.84], [1.79, 4.87, 36.69], [3.46, 4.86, 34.33], [2.63, 6.31, 31.98], [1.77, 4.85, 29.69], [3.45, 4.83, 27.43], [1.79, 7.75, 36.69], [3.46, 7.75, 34.33], [2.63, 9.2, 31.98], [1.79, 7.79, 29.62], [3.45, 7.76, 27.3], [4.3, 6.31, 36.69], [0.96, 6.31, 34.33], [0.12, 7.75, 31.98], [4.27, 6.34, 29.67], [0.94, 6.28, 27.39], [1.79, 10.64, 36.69], [3.46, 10.64, 34.33], [2.63, 0.53, 31.98], [1.79, 10.64, 29.59], [3.48, 10.7, 27.27], [4.3, 9.2, 36.69], [0.96, 9.2, 34.33], [0.12, 10.64, 31.98], [4.31, 9.21, 29.59], [0.96, 9.22, 27.19], [1.79, 1.98, 36.69], [3.46, 1.97, 34.33], [2.63, 3.42, 31.98], [1.82, 1.96, 29.62], [3.47, 1.99, 27.18], [4.3, 0.53, 36.69], [0.96, 0.53, 34.33], [0.12, 1.98, 31.98], [4.31, 0.54, 29.62], [0.97, 0.56, 27.21], [4.3, 3.42, 36.69], [0.96, 3.42, 34.33], [0.12, 4.87, 31.98], [4.31, 3.39, 29.66], [0.98, 3.4, 27.27]], "relaxed_positions_A": [[2.78, 4.42, 6.51], [0.81, 1.59, 6.82], [0.01, 3.71, 6.81], [2.39, 5.28, 7.38], [1.15, 5.64, 7.39], [5.0, 0.75, 7.4], [3.83, 0.6, 6.99], [4.02, 3.01, 8.74], [1.85, 8.54, 8.52], [4.97, 7.3, 8.55], [2.39, 1.37, 8.51], [3.21, 5.73, 8.28], [0.44, 0.13, 8.46], [4.9, 3.31, 9.63], [1.14, 3.31, 9.31], [2.48, 8.92, 9.54], [3.78, 8.97, 9.54], [0.69, 6.37, 10.54], [3.18, 0.58, 10.55], [2.49, 4.88, 10.53], [0.0, 10.66, 10.52], [4.51, 3.66, 10.79], [1.87, 9.27, 10.63], [0.02, 6.6, 11.62], [3.74, 6.59, 11.59], [2.52, 0.84, 11.62], [1.24, 0.86, 11.58], [1.86, 3.96, 12.65], [4.36, 9.74, 12.65], [2.5, 8.3, 12.68], [5.01, 2.52, 12.68], [0.65, 6.87, 12.71], [3.15, 1.09, 12.71], [2.5, 4.24, 13.73], [3.79, 4.24, 13.73], [5.01, 10.02, 13.73], [1.29, 10.02, 13.73], [3.15, 7.39, 14.74], [0.65, 1.61, 14.74], [5.01, 5.96, 14.78], [2.5, 0.18, 14.78], [1.86, 4.52, 14.81], [4.36, 10.3, 14.81], [2.5, 7.67, 15.83], [1.21, 7.67, 15.83], [5.01, 1.89, 15.83], [3.72, 1.89, 15.83], [4.36, 5.04, 16.84], [1.86, 10.82, 16.84], [5.01, 9.39, 16.88], [2.5, 3.61, 16.88], [3.15, 7.95, 16.91], [0.65, 2.17, 16.91], [5.01, 5.32, 17.93], [1.29, 5.32, 17.93], [2.5, 11.1, 17.93], [3.79, 11.1, 17.93], [0.65, 8.48, 18.94], [3.15, 2.7, 18.94], [2.5, 7.04, 18.98], [5.01, 1.26, 18.98], [4.36, 5.6, 19.01], [1.86, 11.38, 19.01], [0.02, 8.74, 20.03], [3.74, 8.71, 20.07], [2.51, 2.93, 20.04], [1.23, 2.96, 20.05], [1.98, 5.87, 20.84], [4.42, 0.3, 21.07], [2.54, 10.48, 21.1], [4.98, 4.64, 21.07], [0.68, 9.02, 21.1], [3.17, 3.15, 21.12], [2.45, 6.37, 21.92], [3.72, 6.35, 22.16], [0.07, 0.71, 22.11], [1.37, 0.64, 22.08], [2.97, 9.54, 23.22], [1.04, 4.13, 23.45], [4.9, 8.2, 23.16], [2.51, 2.27, 23.22], [1.66, 6.83, 22.8], [4.5, 1.18, 23.13], [2.51, 8.95, 24.27], [1.33, 9.16, 24.69], [0.0, 4.58, 24.06], [3.86, 4.02, 23.92], [2.56, 5.82, 24.65], [3.28, 8.08, 24.85], [0.09, 5.65, 24.77], [1.78, 4.87, 36.71], [3.45, 4.87, 34.35], [2.62, 6.31, 32.0], [1.77, 4.86, 29.7], [3.44, 4.83, 27.43], [1.78, 7.76, 36.71], [3.45, 7.75, 34.35], [2.62, 9.2, 32.0], [1.77, 7.79, 29.64], [3.45, 7.76, 27.32], [4.29, 6.31, 36.71], [0.95, 6.31, 34.35], [0.12, 7.76, 32.0], [4.27, 6.34, 29.68], [0.94, 6.28, 27.41], [1.78, 10.65, 36.71], [3.45, 10.64, 34.35], [2.62, 0.54, 32.0], [1.79, 10.64, 29.62], [3.47, 10.7, 27.3], [4.29, 9.2, 36.71], [0.95, 9.2, 34.35], [0.12, 10.65, 32.0], [4.3, 9.21, 29.61], [0.95, 9.22, 27.21], [1.78, 1.98, 36.71], [3.45, 1.98, 34.35], [2.62, 3.42, 32.0], [1.81, 1.97, 29.65], [3.47, 1.99, 27.25], [4.29, 0.53, 36.71], [0.95, 0.53, 34.35], [0.12, 1.98, 32.0], [4.31, 0.54, 29.64], [0.97, 0.57, 27.25], [4.29, 3.42, 36.71], [0.95, 3.42, 34.35], [0.12, 4.87, 32.0], [4.31, 3.4, 29.68], [0.98, 3.41, 27.3]], "largest_force_eV_per_A": 0.04}, "notes_on_the_results": {"known_limit": "Against measurements of liquid metals on crystals with a gap, this method's works of separation did worse than predicting no change. They are those of ideal, clean faces, and can be many times the measured ones, above all on diamond, SiC and nitrides. Our DFT code often warns that a k-mesh, which is shifted off Γ, lacks the crystal's symmetry. For 107 bulk crystals with that warning, the HSE06 gaps were within 0.1 eV of VASP's. Its effect on the slabs is untested. ", "warnings": ["CaCO₃'s bare levels, and so the dipole, are those of its partly filled plane, and may be far from a real surface's. So may the line-up, where the crystals hardly bond.", "The joined cell has rearranged, moving an atom of O in CaCO₃ by 2.1 Å, and another search could end elsewhere.", "Alone, the slab of CaCO₃ has rearranged, moving an atom of O by 2.2 Å, much as in the joined cell. Its bare levels are that slab's, and the work is measured against it."]}, "run_times": ["structure search with the learned potential PET-MAD and D3 (130 atoms): 762 s on 16 vCPUs (AMD EPYC).", "r²SCAN+rVV10 potentials and edges of a bulk crystal in our DFT code (10 atoms): 12 s on 16 vCPUs (Intel Xeon).", "HSE06 band edges of a bulk crystal in our DFT code (10 atoms): 6 s on 16 vCPUs (AMD EPYC).", "r²SCAN+rVV10 relaxation of a slab in our DFT code, 3 runs (40 to 130 atoms): 71 to 516 s each on 16 vCPUs (AMD EPYC, Intel Xeon).", "r²SCAN+rVV10 single point of a slab in our DFT code, 3 runs (40 to 130 atoms): 39 to 262 s each on 16 vCPUs (AMD EPYC)."]}